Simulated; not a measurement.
{"material": "R-3m KHoS₂(10-14) on Pca2₁ ZrO₂(110)", "family": "junctions of semiconductors and insulators", "design": {"substrate": "ZrO2 Pca2_1", "film": "KHoS2", "fit": 1}, "method": "One abrupt interface between two stoichiometric slabs in vacuum, at 0 K, with the film strained to the substrate. Indices are on the axes of each space group's standard setting. Each crystal was relaxed beforehand in r²SCAN+rVV10 in VASP. The learned potential PET-MAD ranked its faces and endings, and with D3 chose the arrangement, and but for magnetic metals and some other magnets set the film's thinning and inner displacements and each slab's far face, which DFT holds as they are. r²SCAN+rVV10 in our DFT code (PAW, 480 eV, dipole correction) relaxed up to 6 Å on each side of the interface, and the same atoms of each slab alone, for up to three pairs of endings. The values are those of the pair with the highest work of separation less the cost of its two cuts, which is the potential's less what the bare slabs gain in DFT. Band edges are those of the unstrained bulk crystals in HSE06, plus any spin–orbit shift from r²SCAN in VASP, lined up by the atoms' potentials in each slab's middle, and followed to the interface along any field there.", "check_against_measurements": {"summary": "The valence offsets were compared with published measurements on 103 pairs, whatever face was measured, and the conduction offsets on 40, many of them derived from measured gaps. They were 0.91 and 0.93 eV off (root mean square). Half of the valence offsets were within 0.38 eV, but 19 missed by over 1 eV, and the worst by 3.9 eV. Sorted afterwards, those with a face that is said to be made neutral by a partly filled plane, or with a warning of a field, did no better than predicting no change, and those with a gap of over 6 eV were about 1.2 eV off. The work and the dipole are unchecked. About a fifth of the library was added after this comparison: most of its magnets, ordered alloys and semimetals, every crystal of over 24 atoms, and those with Pr, Nd or a noble gas.", "properties": {"valence offset": {"bar": "missed, with a mean error in a change of 0.92 eV, against a bar of 0.35 and 1.76 for predicting no change", "least_change_taken_as_resolved": "0.95 eV"}, "conduction offset": {"bar": "missed, with a mean error in a change of 0.70 eV, against a bar of 0.35 and 1.42 for predicting no change", "least_change_taken_as_resolved": "0.95 eV"}}}, "known_limit": "Where our DFT code holds a lanthanide's 4f shell in the core, it uses pslibrary's PAW files with an added f projector. That projector was set by agreement with VASP, so a repeat in VASP isn't wholly independent.", "warnings": ["The 4f electrons of Ho are held in the core, as for a trivalent atom, by pslibrary's PAW files with an added f projector that was set by agreement with VASP.", "Nothing tests how far the two crystals would react in time, or whether this interface could be grown. Other faces, endings or oxygen contents can give very different values."], "caution": "Some of these results are doubtful; see the notes after them.", "substrate": {"formula": "ZrO2", "space_group": "Pca2_1", "lattice_lengths_A": [5.272, 5.064, 5.085], "face": "(110)", "cells_in_the_ending": 1, "outer_planes_before_relaxing": "ZrO₃, Zr at 0.4 Å, O at 0.9 Å, O at 1.3 Å", "on_the_relaxed_bare_face": "each element's outermost atom lies at a depth of 0.0 Å for O and 0.4 Å for Zr", "hse06_gap_eV": 5.5, "r2scan_rvv10_gap_without_spin_orbit_coupling_eV": 4.39, "spin_orbit_coupling_included": true, "bare_ionisation_energy_eV": 6.95, "bare_electron_affinity_eV": 1.45}, "film": {"formula": "KHoS2", "space_group": "R-3m", "lattice_lengths_A": [4.0, 4.0, 21.816], "face": "(10-14)", "cells_in_the_ending": 1, "outer_planes_before_relaxing": "KHoS, S at 0.4 Å, KHoS at 3.0 Å", "on_the_relaxed_bare_face": "each element's outermost atom lies at a depth of 0.0 Å for K, 0.0 Å for S and 0.4 Å for Ho", "note": "The lattice lengths are the unstrained crystal's, and the bare levels the strained film's.", "hse06_gap_eV": 3.18, "r2scan_rvv10_gap_without_spin_orbit_coupling_eV": 2.65, "spin_orbit_coupling_included": true, "bare_ionisation_energy_eV": 5.47, "bare_electron_affinity_eV": 2.29}, "fit": "3 cells of KHoS₂(10-14) on 3 of ZrO₂(110), with [20-2-1] along [1-11], in 111.5 Å² and 264 atoms; the film is strained by +4.8% and +2.9% in the plane and −1.4% along its normal", "values": {"valence_offset_eV": 1.6, "conduction_offset_eV": -0.72, "work_of_separation_J_per_m2": 1.07, "shortest_distance_across_A": 2.06, "interface_dipole_eV": 0.12, "alignment": "straddling (type I), with the lower conduction edge in KHoS₂ and the higher valence edge in KHoS₂"}, "standard_errors": {}, "definitions": {"valence_offset_eV": "The film's valence edge less the substrate's.", "conduction_offset_eV": "The film's conduction edge less the substrate's.", "work_of_separation_J_per_m2": "The energy to part the interface into two relaxed slabs, with the film still strained.", "shortest_distance_across_A": "The shortest distance between an atom of the substrate and one of the film.", "interface_dipole_eV": "How far joining raises the film's levels against the substrate's, from where a common vacuum level puts them."}, "search": ["the learned potential PET-MAD, with D3's dispersion, relaxed 32 placings of 2 pairs of endings, and has a work of separation of 1.09 J/m² for this one", "ZrO₂ ends, before relaxing and in one cell of its face, in ZrO₃, Zr at 0.4 Å, O at 0.9 Å, O at 1.3 Å", "KHoS₂ ends, before relaxing and in one cell of its face, in KHoS, S at 0.4 Å, KHoS at 3.0 Å", "the potential has no spin, and was given Y in place of Ho"], "other_endings": ["in the same DFT with ZrO₂ ending in O, Zr₂O at 0.6 Å, O₂ at 0.9 Å, ZrO₃ at 2.4 Å, which ranks 0.27 J/m² behind: valence offset +1.58 eV, conduction offset −0.74 eV, dipole +0.00 eV and work of separation 0.95 J/m², with a bare ionisation energy of 7.05 eV for ZrO₂ and Ho–O nearest across (its joined cell's furthest atom, of O, moved 1.76 Å; less sure, for a rearranged joined cell and the start of a reaction or of mixing)"], "bonding": "shortest distance across 2.06 Å (Ho–O, the film's atom first); contacts within 1.17 times their covalent radii and 0.7 Å of both atoms' shortest: Ho–O 3.6 per nm² at 2.06–2.42 Å, K–O 3.6 per nm² at 2.49–2.84 Å, S–Zr 4.5 per nm² at 2.61–2.75 Å", "structure": {"cell_A": [[5.085, 7.31, 0.0], [-10.171, 7.31, 0.0], [0.0, 0.0, 50.4]], "symbols": "O O O Zr Zr O O Zr Zr O O O O O O Zr Zr O O Zr Zr O O O O O O Zr Zr O O Zr Zr O O O O O O Zr Zr O O Zr Zr O O O O O O Zr Zr O O Zr Zr O O O O O O Zr Zr O O Zr Zr O O O O O O Zr Zr O O Zr Zr O O O O O O Zr Zr O O Zr Zr O O O O O O Zr Zr O O Zr Zr O O O O O O Zr Zr O O Zr Zr O O O O O O Zr Zr O O Zr Zr O O O O O O Zr Zr O O Zr Zr O O O O O O Zr Zr O O Zr Zr O O O O O O Zr Zr O O Zr Zr O O O O O O Zr Zr O O Zr Zr O O O S K Ho S S K Ho S S K Ho S S K Ho S S K Ho S S K Ho S S K Ho S S K Ho S S K Ho S S K Ho S S K Ho S S K Ho S S K Ho S S K Ho S S K Ho S S K Ho S S K Ho S S K Ho S S K Ho S S K Ho S S K Ho S", "substrate_atoms": 180, "positions_from_the_learned_potential_A": [[-3.87, 10.67, 6.92], [-1.64, 7.77, 6.96], [-1.23, 10.57, 7.13], [-5.05, 12.26, 7.37], [-5.15, 8.89, 7.41], [-9.32, 6.87, 7.47], [-6.86, 5.37, 8.29], [-2.53, 10.69, 8.71], [-7.6, 7.21, 8.72], [-3.81, 9.0, 9.03], [-4.31, 11.87, 9.15], [-1.24, 8.93, 9.15], [-8.91, 6.86, 10.53], [-1.82, 11.28, 10.58], [-6.36, 6.76, 10.69], [-5.06, 8.57, 10.84], [-5.1, 12.4, 10.99], [-4.37, 10.41, 11.44], [-1.83, 8.9, 11.89], [-7.62, 6.93, 12.41], [-2.53, 10.71, 12.53], [-3.81, 12.56, 12.66], [-4.38, 8.01, 12.75], [-6.36, 5.11, 12.78], [-3.81, 10.39, 14.2], [-1.83, 7.49, 14.23], [-1.27, 10.25, 14.33], [-5.08, 12.11, 14.46], [-5.08, 8.57, 14.58], [-4.38, 13.91, 15.09], [-6.92, 5.1, 15.55], [-2.53, 10.44, 16.06], [-7.62, 6.9, 16.18], [-3.81, 8.76, 16.31], [-4.38, 11.51, 16.4], [-1.27, 8.62, 16.44], [-8.9, 6.58, 17.85], [-1.83, 11.0, 17.89], [-6.36, 6.45, 17.98], [-5.08, 8.3, 18.11], [-5.08, 12.08, 18.23], [-4.38, 10.11, 18.75], [-1.86, 8.59, 19.16], [-7.63, 6.6, 19.68], [-2.53, 10.41, 19.78], [-3.82, 12.27, 19.95], [-4.4, 7.7, 20.09], [-6.34, 4.82, 20.11], [-3.81, 10.12, 21.44], [-7.02, 7.05, 21.58], [-1.23, 9.92, 21.51], [-5.14, 11.73, 21.85], [-5.23, 8.13, 21.89], [-4.56, 13.63, 22.27], [-1.57, 11.98, 22.96], [-2.55, 10.08, 23.13], [-7.91, 6.22, 23.38], [-3.92, 8.54, 23.4], [-3.95, 11.53, 23.59], [-1.36, 8.37, 23.66], [1.22, 3.36, 6.92], [-6.73, 7.77, 6.96], [-6.32, 10.57, 7.13], [0.04, 4.95, 7.37], [-0.07, 1.58, 7.41], [0.86, 6.87, 7.47], [3.31, 5.37, 8.29], [-7.62, 10.69, 8.71], [2.57, 7.21, 8.72], [-8.89, 9.0, 9.03], [0.77, 4.56, 9.15], [-6.33, 8.93, 9.15], [1.26, 6.86, 10.53], [-6.91, 11.28, 10.58], [3.81, 6.76, 10.69], [0.03, 1.26, 10.84], [-0.02, 5.09, 10.99], [0.71, 3.1, 11.44], [-6.92, 8.9, 11.89], [2.55, 6.93, 12.41], [-7.62, 10.71, 12.53], [1.27, 5.25, 12.66], [-9.46, 8.01, 12.75], [-6.36, 12.42, 12.78], [1.27, 3.08, 14.2], [-6.92, 7.49, 14.23], [-6.36, 10.25, 14.33], [0.01, 4.8, 14.46], [0.01, 1.26, 14.58], [0.71, 6.6, 15.09], [3.25, 5.1, 15.55], [-7.62, 10.44, 16.06], [2.55, 6.9, 16.18], [-8.9, 8.76, 16.31], [0.71, 4.2, 16.4], [-6.36, 8.62, 16.44], [1.27, 6.58, 17.85], [-6.92, 11.0, 17.89], [3.81, 6.45, 17.98], [0.01, 0.99, 18.11], [0.01, 4.77, 18.23], [0.71, 2.8, 18.75], [-6.87, 8.61, 19.29], [2.54, 6.64, 19.7], [-7.64, 10.4, 19.81], [1.25, 4.97, 19.97], [-9.41, 7.76, 20.02], [-6.39, 12.08, 20.15], [1.29, 2.84, 21.5], [3.26, 7.22, 21.52], [-6.37, 9.9, 21.86], [-0.0, 4.56, 21.81], [0.06, 1.02, 21.84], [0.8, 6.3, 22.52], [3.33, 4.81, 23.19], [-7.81, 10.23, 23.42], [2.62, 6.79, 23.43], [-8.78, 8.37, 23.49], [0.69, 3.83, 23.73], [-6.34, 7.29, 24.08], [-3.87, 3.36, 6.92], [3.44, 7.77, 6.96], [-1.23, 3.26, 7.13], [-5.05, 4.95, 7.37], [-0.07, 8.89, 7.41], [-4.23, 6.87, 7.47], [-1.77, 5.37, 8.29], [-2.53, 3.38, 8.71], [-2.52, 7.21, 8.72], [1.28, 9.0, 9.03], [-4.31, 4.56, 9.15], [-1.24, 1.62, 9.15], [-3.82, 6.86, 10.53], [-1.82, 3.97, 10.58], [-1.27, 6.76, 10.69], [0.03, 8.57, 10.84], [-5.1, 5.09, 10.99], [0.71, 10.41, 11.44], [-1.83, 1.59, 11.89], [-2.53, 6.93, 12.41], [-2.53, 3.4, 12.53], [-3.81, 5.25, 12.66], [0.71, 8.01, 12.75], [-1.27, 5.11, 12.78], [-3.81, 3.08, 14.2], [3.25, 7.49, 14.23], [-1.27, 2.94, 14.33], [-5.08, 4.8, 14.46], [0.01, 8.57, 14.58], [-4.38, 6.6, 15.09], [-1.83, 5.1, 15.55], [-2.53, 3.13, 16.06], [-2.53, 6.9, 16.18], [1.27, 8.76, 16.31], [-4.38, 4.2, 16.4], [-1.27, 1.31, 16.44], [-3.81, 6.58, 17.85], [-1.83, 3.69, 17.89], [-1.27, 6.45, 17.98], [0.01, 8.3, 18.11], [-5.08, 4.77, 18.23], [0.71, 10.11, 18.75], [3.27, 8.61, 19.2], [-2.53, 6.63, 19.69], [-2.52, 3.11, 19.8], [-3.8, 4.94, 19.93], [0.72, 7.72, 20.08], [-1.27, 4.84, 20.1], [-3.76, 2.8, 21.52], [-1.75, 7.14, 21.5], [-1.24, 2.73, 21.59], [-5.02, 4.45, 21.77], [0.06, 8.27, 21.94], [-4.29, 6.26, 22.3], [-1.72, 4.92, 23.03], [-2.45, 2.87, 23.32], [-2.63, 6.76, 23.35], [1.38, 8.51, 23.51], [-4.1, 3.97, 23.82], [-1.15, 1.12, 23.65], [-5.97, 11.34, 43.48], [1.02, 3.07, 43.46], [3.5, 6.65, 43.12], [-8.95, 7.0, 43.17], [3.59, 6.79, 40.5], [-6.35, 10.73, 40.44], [-8.85, 7.13, 40.44], [0.69, 2.55, 40.29], [-8.85, 7.16, 37.68], [3.26, 6.24, 37.52], [0.72, 2.58, 37.52], [-6.66, 10.19, 37.36], [0.73, 2.64, 34.8], [-4.11, 13.9, 34.64], [-6.66, 10.25, 34.64], [2.91, 5.67, 34.47], [-6.65, 10.31, 31.91], [0.37, 2.08, 31.75], [2.92, 5.73, 31.75], [-4.47, 13.34, 31.59], [2.96, 5.71, 29.09], [-7.08, 9.87, 28.96], [-4.41, 13.46, 28.83], [0.0, 1.48, 28.58], [-3.77, 13.56, 25.99], [-4.52, 10.64, 25.96], [0.04, 1.2, 25.49], [-7.45, 9.72, 25.97], [0.81, 6.46, 43.48], [-2.37, 5.51, 43.46], [0.11, 9.09, 43.12], [-2.17, 2.12, 43.17], [0.2, 9.22, 40.5], [0.43, 5.85, 40.44], [-2.07, 2.26, 40.44], [-2.7, 4.99, 40.29], [-2.07, 2.28, 37.68], [-0.13, 8.67, 37.52], [-2.67, 5.02, 37.52], [0.12, 5.31, 37.36], [-2.66, 5.08, 34.8], [2.67, 9.03, 34.64], [0.12, 5.37, 34.64], [-0.48, 8.11, 34.47], [0.13, 5.44, 31.91], [-3.02, 4.51, 31.75], [-0.47, 8.17, 31.75], [2.31, 8.46, 31.59], [-0.41, 8.13, 28.98], [-0.49, 4.81, 28.96], [2.4, 8.39, 28.72], [-3.54, 3.87, 28.69], [2.77, 7.0, 26.03], [0.84, 4.8, 26.13], [-3.99, 4.38, 25.94], [-1.72, 3.18, 25.86], [-2.58, 8.9, 43.48], [-5.76, 7.94, 43.46], [-3.28, 11.52, 43.12], [-5.56, 4.56, 43.17], [-3.19, 11.66, 40.5], [-2.96, 8.29, 40.44], [-5.46, 4.7, 40.44], [-6.09, 7.42, 40.29], [-5.46, 4.72, 37.68], [-3.52, 11.11, 37.52], [-6.06, 7.45, 37.52], [-3.27, 7.75, 37.36], [-6.06, 7.52, 34.8], [-0.72, 11.47, 34.64], [-3.27, 7.81, 34.64], [-3.87, 10.54, 34.47], [-3.26, 7.87, 31.91], [-6.41, 6.95, 31.75], [-3.86, 10.6, 31.75], [-1.08, 10.9, 31.59], [-3.91, 10.69, 29.03], [-3.51, 7.35, 28.92], [-1.14, 10.96, 28.84], [-6.68, 6.5, 28.81], [-1.42, 11.04, 26.16], [-0.14, 8.26, 25.83], [-6.36, 7.22, 26.14], [-3.5, 6.92, 25.95]], "relaxed_positions_A": [[-3.87, 10.67, 6.92], [-1.64, 7.77, 6.96], [-1.23, 10.57, 7.13], [-5.05, 12.26, 7.37], [-5.15, 8.89, 7.41], [-9.32, 6.87, 7.47], [-6.86, 5.37, 8.29], [-2.53, 10.69, 8.71], [-7.6, 7.21, 8.72], [-3.81, 9.0, 9.03], [-4.31, 11.87, 9.15], [-1.24, 8.93, 9.15], [-8.91, 6.86, 10.53], [-1.82, 11.28, 10.58], [-6.36, 6.76, 10.69], [-5.06, 8.57, 10.84], [-5.1, 12.4, 10.99], [-4.37, 10.41, 11.44], [-1.83, 8.9, 11.89], [-7.62, 6.93, 12.41], [-2.53, 10.71, 12.53], [-3.81, 12.56, 12.66], [-4.38, 8.01, 12.75], [-6.36, 5.11, 12.78], [-3.81, 10.39, 14.2], [-1.83, 7.49, 14.23], [-1.27, 10.25, 14.33], [-5.08, 12.11, 14.46], [-5.08, 8.57, 14.58], [-4.38, 13.91, 15.09], [-6.92, 5.1, 15.55], [-2.53, 10.44, 16.06], [-7.62, 6.9, 16.18], [-3.81, 8.76, 16.31], [-4.38, 11.51, 16.4], [-1.27, 8.62, 16.44], [-8.9, 6.58, 17.85], [-1.83, 11.0, 17.89], [-6.36, 6.45, 17.98], [-5.08, 8.3, 18.11], [-5.08, 12.08, 18.23], [-4.38, 10.11, 18.75], [-1.87, 8.59, 19.16], [-7.64, 6.6, 19.69], [-2.53, 10.42, 19.79], [-3.82, 12.27, 19.94], [-4.4, 7.7, 20.08], [-6.33, 4.82, 20.1], [-3.81, 10.13, 21.44], [-7.04, 7.06, 21.58], [-1.23, 9.91, 21.51], [-5.15, 11.73, 21.87], [-5.25, 8.12, 21.88], [-4.57, 13.63, 22.27], [-1.59, 11.97, 22.94], [-2.55, 10.08, 23.14], [-7.93, 6.21, 23.41], [-3.92, 8.52, 23.39], [-3.97, 11.51, 23.61], [-1.37, 8.36, 23.67], [1.22, 3.36, 6.92], [-6.73, 7.77, 6.96], [-6.32, 10.57, 7.13], [0.04, 4.95, 7.37], [-0.07, 1.58, 7.41], [0.86, 6.87, 7.47], [3.31, 5.37, 8.29], [-7.62, 10.69, 8.71], [2.57, 7.21, 8.72], [-8.89, 9.0, 9.03], [0.77, 4.56, 9.15], [-6.33, 8.93, 9.15], [1.26, 6.86, 10.53], [-6.91, 11.28, 10.58], [3.81, 6.76, 10.69], [0.03, 1.26, 10.84], [-0.02, 5.09, 10.99], [0.71, 3.1, 11.44], [-6.92, 8.9, 11.89], [2.55, 6.93, 12.41], [-7.62, 10.71, 12.53], [1.27, 5.25, 12.66], [-9.46, 8.01, 12.75], [-6.36, 12.42, 12.78], [1.27, 3.08, 14.2], [-6.92, 7.49, 14.23], [-6.36, 10.25, 14.33], [0.01, 4.8, 14.46], [0.01, 1.26, 14.58], [0.71, 6.6, 15.09], [3.25, 5.1, 15.55], [-7.62, 10.44, 16.06], [2.55, 6.9, 16.18], [-8.9, 8.76, 16.31], [0.71, 4.2, 16.4], [-6.36, 8.62, 16.44], [1.27, 6.58, 17.85], [-6.92, 11.0, 17.89], [3.81, 6.45, 17.98], [0.01, 0.99, 18.11], [0.01, 4.77, 18.23], [0.71, 2.8, 18.75], [-6.86, 8.61, 19.29], [2.54, 6.64, 19.71], [-7.65, 10.4, 19.82], [1.26, 4.97, 19.96], [-9.42, 7.76, 20.02], [-6.38, 12.07, 20.15], [1.29, 2.84, 21.51], [3.25, 7.23, 21.52], [-6.37, 9.89, 21.89], [-0.0, 4.56, 21.82], [0.06, 1.02, 21.86], [0.8, 6.31, 22.52], [3.33, 4.81, 23.2], [-7.81, 10.22, 23.44], [2.61, 6.79, 23.45], [-8.78, 8.36, 23.51], [0.71, 3.85, 23.74], [-6.35, 7.23, 24.09], [-3.87, 3.36, 6.92], [3.44, 7.77, 6.96], [-1.23, 3.26, 7.13], [-5.05, 4.95, 7.37], [-0.07, 8.89, 7.41], [-4.23, 6.87, 7.47], [-1.77, 5.37, 8.29], [-2.53, 3.38, 8.71], [-2.52, 7.21, 8.72], [1.28, 9.0, 9.03], [-4.31, 4.56, 9.15], [-1.24, 1.62, 9.15], [-3.82, 6.86, 10.53], [-1.82, 3.97, 10.58], [-1.27, 6.76, 10.69], [0.03, 8.57, 10.84], [-5.1, 5.09, 10.99], [0.71, 10.41, 11.44], [-1.83, 1.59, 11.89], [-2.53, 6.93, 12.41], [-2.53, 3.4, 12.53], [-3.81, 5.25, 12.66], [0.71, 8.01, 12.75], [-1.27, 5.11, 12.78], [-3.81, 3.08, 14.2], [3.25, 7.49, 14.23], [-1.27, 2.94, 14.33], [-5.08, 4.8, 14.46], [0.01, 8.57, 14.58], [-4.38, 6.6, 15.09], [-1.83, 5.1, 15.55], [-2.53, 3.13, 16.06], [-2.53, 6.9, 16.18], [1.27, 8.76, 16.31], [-4.38, 4.2, 16.4], [-1.27, 1.31, 16.44], [-3.81, 6.58, 17.85], [-1.83, 3.69, 17.89], [-1.27, 6.45, 17.98], [0.01, 8.3, 18.11], [-5.08, 4.77, 18.23], [0.71, 10.11, 18.75], [3.26, 8.61, 19.19], [-2.53, 6.63, 19.7], [-2.52, 3.12, 19.82], [-3.79, 4.94, 19.92], [0.72, 7.71, 20.08], [-1.26, 4.83, 20.09], [-3.77, 2.81, 21.52], [-1.75, 7.15, 21.5], [-1.24, 2.72, 21.59], [-5.02, 4.44, 21.79], [0.05, 8.27, 21.95], [-4.29, 6.26, 22.28], [-1.73, 4.92, 22.99], [-2.44, 2.88, 23.33], [-2.65, 6.75, 23.36], [1.38, 8.52, 23.52], [-4.09, 3.99, 23.83], [-1.15, 1.11, 23.66], [-5.97, 11.3, 43.46], [1.02, 3.03, 43.44], [3.51, 6.61, 43.1], [-8.94, 6.96, 43.15], [3.6, 6.75, 40.48], [-6.35, 10.69, 40.42], [-8.85, 7.1, 40.42], [0.7, 2.51, 40.27], [-8.84, 7.12, 37.66], [3.27, 6.2, 37.5], [0.73, 2.54, 37.5], [-6.66, 10.15, 37.34], [0.73, 2.6, 34.78], [-4.11, 13.87, 34.62], [-6.65, 10.21, 34.62], [2.91, 5.63, 34.45], [-6.65, 10.27, 31.89], [0.38, 2.04, 31.73], [2.92, 5.69, 31.73], [-4.47, 13.3, 31.57], [2.98, 5.66, 29.08], [-7.07, 9.81, 28.97], [-4.4, 13.42, 28.85], [-0.01, 1.44, 28.55], [-3.8, 13.56, 25.99], [-4.5, 10.62, 25.97], [0.02, 1.21, 25.5], [-7.41, 9.66, 25.97], [0.81, 6.43, 43.46], [-2.37, 5.47, 43.44], [0.12, 9.05, 43.1], [-2.16, 2.09, 43.15], [0.21, 9.19, 40.48], [0.43, 5.82, 40.42], [-2.07, 2.22, 40.42], [-2.7, 4.95, 40.27], [-2.06, 2.25, 37.66], [-0.12, 8.64, 37.5], [-2.66, 4.98, 37.5], [0.12, 5.28, 37.34], [-2.66, 5.04, 34.78], [2.67, 8.99, 34.62], [0.13, 5.34, 34.62], [-0.48, 8.07, 34.45], [0.13, 5.4, 31.89], [-3.02, 4.48, 31.73], [-0.47, 8.13, 31.73], [2.31, 8.43, 31.57], [-0.42, 8.1, 28.98], [-0.56, 4.76, 28.96], [2.39, 8.32, 28.78], [-3.55, 3.78, 28.66], [2.75, 7.08, 26.04], [1.01, 4.76, 26.24], [-3.97, 4.34, 25.95], [-1.63, 3.29, 25.8], [-2.58, 8.86, 43.46], [-5.76, 7.91, 43.44], [-3.27, 11.48, 43.1], [-5.55, 4.52, 43.15], [-3.18, 11.62, 40.48], [-2.96, 8.25, 40.42], [-5.46, 4.66, 40.42], [-6.09, 7.39, 40.27], [-5.45, 4.68, 37.66], [-3.51, 11.07, 37.5], [-6.05, 7.42, 37.5], [-3.27, 7.71, 37.34], [-6.05, 7.48, 34.78], [-0.72, 11.43, 34.62], [-3.26, 7.77, 34.62], [-3.87, 10.51, 34.45], [-3.26, 7.84, 31.89], [-6.41, 6.91, 31.73], [-3.86, 10.57, 31.73], [-1.08, 10.86, 31.57], [-3.9, 10.67, 29.02], [-3.52, 7.36, 28.92], [-1.15, 10.92, 28.85], [-6.69, 6.42, 28.8], [-1.41, 11.03, 26.14], [-0.19, 8.21, 25.86], [-6.37, 7.16, 26.15], [-3.54, 6.88, 25.94]], "largest_force_eV_per_A": 0.06}, "notes_on_the_results": {"warnings": ["In the slab of KHoS₂, the elements' potentials have shifted from the bulk's by amounts that differ by 0.33 eV, and their mean places its edges.", "The joined cell has rearranged, moving an atom of K in KHoS₂ by 1.6 Å, and another search could end elsewhere."]}, "run_times": ["structure search with the learned potential PET-MAD and D3 (264 atoms): 859 s on 16 vCPUs (AMD EPYC).", "r²SCAN+rVV10 potentials and edges of a bulk crystal in our DFT code, 2 runs (4 to 12 atoms): 6 to 8 s each on 16 vCPUs (AMD EPYC, Intel Xeon).", "HSE06 band edges of a bulk crystal in our DFT code (12 atoms): 8 s on 16 vCPUs (AMD EPYC).", "HSE06 band edges of a bulk crystal in our DFT code (4 atoms): 18 s on 16 vCPUs (AMD EPYC).", "r²SCAN+rVV10 relaxation of a slab in our DFT code, 5 runs (84 to 264 atoms): 141 to 2,411 s each on 16 vCPUs (Intel Xeon).", "r²SCAN+rVV10 single point of a slab in our DFT code, 2 runs (264 atoms): 227 to 353 s each on 60 vCPUs (Intel Xeon).", "r²SCAN+rVV10 single point of a slab in our DFT code, 3 runs (84 to 180 atoms): 105 to 198 s each on 16 vCPUs (Intel Xeon)."]}